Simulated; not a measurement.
{"subject": "Diffusion of H as an interstitial along the (011) twin boundary of TiSi2 (C54)", "series": ["Interstitials diffusing along the (011) twin boundary of TiSi2 (C54), in which the moving element changes", "Diffusion of H as an interstitial along grain boundaries of TiSi2 (C54), in which the boundary changes"], "method": "Plane-wave PAW r²SCAN, at a cutoff of 510 eV, with no spin–orbit coupling, zero-point energy, tunnelling or entropy. The periodic cell has 192 sites and one defect, 11.2 Å from its images. Its size is fixed, as are the atoms at its second boundary, 12.0 Å away. The perfect crystal's cell has 96 sites, and meshes that are about as dense. A learned potential proposed the defect's forms and the hops between them, some of several atoms at once, within about 4.5 Å of the boundary. An optimiser of ours then relaxed on r²SCAN's forces the forms that might be lowest, and the forms and saddles of the lowest routes, aiming at 0.03 eV/Å, on 4 k-points and with a Gaussian smearing of 0.25 eV. Those runs had no spin. Hops in which atoms pass from site to site in a ring round the cell, or that take an antisite about half its width from the rest of the defect, were left out. Each relaxed hop was traced from end to end, in steps that move no atom by more than about 0.7 Å, so a short one may have no points but its ends and its top. No frequencies were calculated. Each energy is a single point on 22 k-points, with a search for lower electronic states, extrapolated from a smearing of 0.15 eV. There the program solves a few k-points and interpolates to the rest, and the search's trials take a coarser mesh. The other methods are such single points on r²SCAN's deciding structures, on 22 k-points, scaled to their own volume of TiSi2: PBEsol (480 eV, lengths × 0.996) and RPBE (480 eV, lengths × 1.0114). Lengths, charges and moments are r²SCAN's. A route is a chain of hops that carries H on without end, at least partly along the named direction, and its migration barrier is its highest point over that defect's lowest form. Each migration barrier counts from the lowest state in its own cell, so where the boundary binds the mover it can have a higher one than the crystal and still carry more.", "known_errors": "In random cases without a gap, a second search, twice as hard and on another potential, changed the easiest direction's value by 0.03 eV on average (2% of the mean value), and by over 0.1 eV in 4 of 32, and the other direction's by 0.02 eV on average (1% of the mean value), and by over 0.1 eV in 3 of 32. In tests, mostly of metals' grain boundaries, a new search in a cell of about twice the area changed the easiest direction's value by 0.15 eV on average (8% of the mean value), and by over 0.1 eV in 7 of 12, and the other direction's by 0.13 eV on average (6% of the mean value), and by over 0.1 eV in 3 of 11. One ordered boundary or interface at 0 K isn't a real one, which is more disordered and has many routes.", "lab_check": "Too few measurements could be compared to pass or fail our migration barriers in conducting compounds. The mean error of r²SCAN was 1.56 eV for 3 loosely measured activation energies of guests in films of TiN (205% of their size, with all of ours too high). Such measurements disagree widely, and a film may have open gaps between its grains.", "clean_boundary": {"method": "r²SCAN", "crystal": "C54", "disorientation_deg": 88.03, "energy_J_m2": 0.273, "excess_volume_A": 0.12, "work_of_separation_J_m2": 3.71, "roomiest_hole_radius_A": 2.19, "roomiest_hole_radius_in_the_bulk_A": 1.74, "repeat_in_coincidence_cells": 1, "found_by": "A search of 1,394 trials on interatomic potentials, ranked by the learned PET-MAD, varied the grains' slide, the boundary's number of atoms and its repeat, at the crystal's composition. r²SCAN relaxed the lowest candidates, and this is the lowest of those that ended soundly, or the simplest that ties with it."}, "in_the_perfect_crystal": [{"defect": "H as an interstitial", "searched": {"PET-MAD": {"starts": 29, "forms": 3, "paths": 83}, "r²SCAN": {"forms": 1, "paths": 2, "further_tops_looked_at": 7}}, "forms": [{"form": "A", "H": {"neighbours_A": {"Si": [1.79, 1.83], "Ti": [1.82, 1.85]}, "next_atom_beyond_those_A": 2.47, "Voronoi_volume_A3": 8.0, "Bader_charge_e": -0.68}, "over_the_lowest_form_eV": {"r²SCAN": 0.0}}], "main_hops": [{"hop": 1, "between_forms": ["A", "A"], "atoms_that_move_A": [["H", 1.82]], "H_at_the_top": {"neighbours_A": {"Si": [1.63], "Ti": [1.76, 1.77]}, "next_atom_beyond_those_A": 2.23, "Voronoi_volume_A3": 8.4, "Bader_charge_e": -0.74}, "top_over_its_two_ends_eV": {"r²SCAN": [0.19, 0.19]}, "top_over_the_lowest_form_eV": {"r²SCAN": 0.19}}, {"hop": 2, "between_forms": ["A", "A"], "atoms_that_move_A": [["H", 2.91]], "H_at_the_top": {"neighbours_A": {"Si": [1.67, 1.67], "Ti": [1.79]}, "next_atom_beyond_those_A": 2.38, "Voronoi_volume_A3": 8.5, "Bader_charge_e": -0.86}, "top_over_its_two_ends_eV": {"r²SCAN": [0.39, 0.39]}, "top_over_the_lowest_form_eV": {"r²SCAN": 0.39}}], "lowest_route_in_any_direction": {"hops_in_a_repeat": 4, "repeat_A": 4.75, "highest_hop": 2, "migration_barrier_eV": {"r²SCAN": 0.39, "PBEsol": 0.44, "RPBE": 0.38}}}], "at_the_boundary": [{"defect": "H as an interstitial", "searched": {"PET-MAD": {"starts": 84, "forms": 15, "paths": 368}, "r²SCAN": {"forms": 9, "paths": 9, "further_tops_looked_at": 16}}, "forms": [{"form": "A", "H": {"height_A": 0.22, "neighbours_A": {"Ti": [1.83, 1.85], "Si": [1.88]}, "next_atom_beyond_those_A": 2.3, "Voronoi_volume_A3": 9.3, "Bader_charge_e": -0.55}, "over_the_lowest_form_eV": {"r²SCAN": 0.0}}, {"form": "B", "H": {"height_A": 1.15, "neighbours_A": {"Si": [1.77, 1.84], "Ti": [1.84, 1.87]}, "next_atom_beyond_those_A": 2.48, "Voronoi_volume_A3": 8.8, "Bader_charge_e": -0.68}, "over_the_lowest_form_eV": {"r²SCAN": 0.41}}, {"form": "C", "H": {"height_A": 4.17, "neighbours_A": {"Si": [1.78, 1.82], "Ti": [1.82, 1.85]}, "next_atom_beyond_those_A": 2.48, "Voronoi_volume_A3": 8.1, "Bader_charge_e": -0.68}, "over_the_lowest_form_eV": {"r²SCAN": 0.45}}, {"form": "D", "H": {"height_A": 4.83, "neighbours_A": {"Si": [1.79, 1.82], "Ti": [1.82, 1.85]}, "next_atom_beyond_those_A": 2.46, "Voronoi_volume_A3": 8.0, "Bader_charge_e": -0.68}, "over_the_lowest_form_eV": {"r²SCAN": 0.48}}, {"form": "E", "H": {"height_A": 1.41, "neighbours_A": {"Si": [1.72, 1.83], "Ti": [1.83, 1.84]}, "next_atom_beyond_those_A": 2.8, "Voronoi_volume_A3": 9.2, "Bader_charge_e": -0.75}, "over_the_lowest_form_eV": {"r²SCAN": 0.56}}, {"form": "F", "H": {"height_A": 0.01, "neighbours_A": {"Ti": [1.78], "Si": [1.91, 1.92, 2.14, 2.15]}, "next_atom_beyond_those_A": 2.76, "Voronoi_volume_A3": 9.2, "Bader_charge_e": -0.48}, "over_the_lowest_form_eV": {"r²SCAN": 0.71}}, {"form": "G", "H": {"height_A": 2.84, "neighbours_A": {"Si": [1.67, 1.71], "Ti": [1.79]}, "next_atom_beyond_those_A": 2.19, "Voronoi_volume_A3": 8.7, "Bader_charge_e": -0.79}, "over_the_lowest_form_eV": {"r²SCAN": 0.8}}], "main_hops": [{"hop": 1, "between_forms": ["E", "B"], "atoms_that_move_A": [["H", 1.37]], "H_at_the_top": {"height_A": 1.27, "neighbours_A": {"Si": [1.65], "Ti": [1.79, 1.8]}, "next_atom_beyond_those_A": 2.14, "Voronoi_volume_A3": 9.1, "Bader_charge_e": -0.72}, "top_over_its_two_ends_eV": {"r²SCAN": [0.07, 0.23]}, "top_over_the_lowest_form_eV": {"r²SCAN": 0.63}}, {"hop": 2, "between_forms": ["B", "F"], "atoms_that_move_A": [["H", 1.21]], "H_at_the_top": {"height_A": 0.36, "neighbours_A": {"Ti": [1.77], "Si": [1.84, 1.88]}, "next_atom_beyond_those_A": 2.24, "Voronoi_volume_A3": 9.2, "Bader_charge_e": -0.51}, "top_over_its_two_ends_eV": {"r²SCAN": [0.31, 0.01]}, "top_over_the_lowest_form_eV": {"r²SCAN": 0.71}}, {"hop": 3, "between_forms": ["A", "E"], "atoms_that_move_A": [["H", 1.7]], "H_at_the_top": {"height_A": 1.0, "neighbours_A": {"Si": [1.64, 1.9], "Ti": [1.76]}, "next_atom_beyond_those_A": 2.45, "Voronoi_volume_A3": 10.0, "Bader_charge_e": -0.71}, "top_over_its_two_ends_eV": {"r²SCAN": [0.81, 0.25]}, "top_over_the_lowest_form_eV": {"r²SCAN": 0.81}}, {"hop": 4, "between_forms": ["F", "A"], "atoms_that_move_A": [["H", 1.72]], "H_at_the_top": {"height_A": 0.0, "neighbours_A": {"Si": [1.76, 1.76]}, "next_atom_beyond_those_A": 2.19, "Voronoi_volume_A3": 9.3, "Bader_charge_e": -0.67}, "top_over_its_two_ends_eV": {"r²SCAN": [0.13, 0.84]}, "top_over_the_lowest_form_eV": {"r²SCAN": 0.84}}, {"hop": 5, "between_forms": ["G", "C"], "atoms_that_move_A": [["H", 1.86]], "H_at_the_top": {"height_A": 2.97, "neighbours_A": {"Si": [1.68, 1.68], "Ti": [1.74]}, "next_atom_beyond_those_A": 2.37, "Voronoi_volume_A3": 8.6, "Bader_charge_e": -0.79}, "top_over_its_two_ends_eV": {"r²SCAN": [0.05, 0.4]}, "top_over_the_lowest_form_eV": {"r²SCAN": 0.85}}, {"hop": 6, "between_forms": ["C", "D"], "atoms_that_move_A": [["H", 3.28]], "H_at_the_top": {"height_A": 4.66, "neighbours_A": {"Si": [1.61], "Ti": [1.76]}, "next_atom_beyond_those_A": 2.11, "Voronoi_volume_A3": 9.0, "Bader_charge_e": -0.66}, "top_over_its_two_ends_eV": {"r²SCAN": [0.46, 0.44]}, "top_over_the_lowest_form_eV": {"r²SCAN": 0.91}}], "lowest_route_along_[100]": {"hops_in_a_repeat": 12, "repeat_A": {"[100]": 4.78, "[01-1]": 5.92}, "highest_hop": 6, "migration_barrier_eV": {"r²SCAN": 0.91, "PBEsol": 0.97, "RPBE": 0.86}}, "lowest_route_along_[01-1]": {"hops_in_a_repeat": 8, "repeat_A": {"[100]": 0.0, "[01-1]": 5.92}, "highest_hop": 4, "migration_barrier_eV": {"r²SCAN": 0.84, "PBEsol": 0.85, "RPBE": 0.77}}}], "result": {"in the perfect crystal": {"migration_barrier_eV": {"r²SCAN": 0.39, "PBEsol": 0.44, "RPBE": 0.38}}, "along [100]": {"migration_barrier_eV": {"r²SCAN": 0.91, "PBEsol": 0.97, "RPBE": 0.86}}, "along [01-1]": {"migration_barrier_eV": {"r²SCAN": 0.84, "PBEsol": 0.85, "RPBE": 0.77}}, "segregation_energy_eV_negative_if_bound": {"r²SCAN": -0.45, "PBEsol": -0.48, "RPBE": -0.43}, "easiest_top_over_the_lowest_state_in_the_perfect_crystal_eV": {"r²SCAN": 0.39, "PBEsol": 0.38, "RPBE": 0.33}, "easiest_direction_less_the_perfect_crystal_eV": {"r²SCAN": 0.45, "PBEsol": 0.41, "RPBE": 0.38}, "agreement": "The methods agree on the sign. In r²SCAN, PBEsol and RPBE the migration barrier is higher along the boundary. They span 0.07 eV, or 16% of the largest.", "with_the_segregation_energy_counted": {"about": "That difference plus the segregation energy is the change in the activation energy of the flux that this defect carries, while it's dilute and in equilibrium with the perfect crystal. A strongly bound one soon fills its sites, and then gains less. Another defect may carry more.", "easiest_direction_less_the_perfect_crystal_eV": {"r²SCAN": 0.0, "PBEsol": -0.06, "RPBE": -0.05}, "agreement": "In PBEsol that flux has a lower activation energy along the boundary. In r²SCAN and RPBE the difference is within 0.05 eV of zero. They span 0.06 eV, or 100% of the largest."}, "log10_rates": {"about": "The common logarithm of (kT/h) exp(−E/kT), per second, with that migration barrier as E. The prefactor is assumed, and entropies and correlation are left out, so it may be off by a few powers of ten. It's for a defect that is already there.", "at_100_C": {"easiest direction": {"r²SCAN": 1.5, "PBEsol": 1.4, "RPBE": 2.5, "spread": 1.1}, "perfect crystal": {"r²SCAN": 7.6, "PBEsol": 6.9, "RPBE": 7.8, "spread": 0.9}}, "at_400_C": {"easiest direction": {"r²SCAN": 6.9, "PBEsol": 6.8, "RPBE": 7.4, "spread": 0.6}, "perfect crystal": {"r²SCAN": 10.2, "PBEsol": 9.9, "RPBE": 10.3, "spread": 0.4}}}}, "structures": {"of": "H as an interstitial, at the boundary, relaxed in r²SCAN", "cell_A": [[9.5577, 5.9227, 0.0], [-9.5577, 5.9227, 0.0], [0.0, 0.0, 23.9105]], "boundary_at_z_A": 11.96, "symbols": "Ti Ti Si Si Si Si Si Si Si Si Ti Ti Si Si Si Si Si Si Si Si Ti Ti Si Si Si Si Si Si Si Si Ti Ti Si Si Si Si Si Si Si Si Ti Ti Si Si Si Si Ti Ti Si Si Si Si Ti Ti Si Si Si Si Ti Ti Si Si Si Si Ti Ti Si Si Si Si Ti Ti Si Si Si Si Ti Ti Ti Ti Si Si Si Si Ti Ti Si Si Si Si Ti Ti Si Si Si Si Ti Ti Si Si Si Si Ti Ti Si Si Si Si Ti Ti Si Si Si Si Ti Ti Ti Ti Si Si Si Si Ti Ti Si Si Si Si Ti Ti Si Si Si Si Ti Ti Si Si Si Si Ti Ti Si Si Si Si Ti Ti Si Si Si Si Ti Ti Ti Ti Si Si Si Si Ti Ti Si Si Si Si Ti Ti Si Si Si Si Ti Ti Si Si Si Si Ti Ti Si Si Si Si Ti Ti Si Si Si Si Ti Ti H", "lowest_form_A": [[-4.14, 10.6, 0.0], [-0.64, 7.63, 0.0], [-1.78, 11.53, 1.15], [-3.0, 8.57, 1.15], [-0.6, 9.53, 1.99], [-4.18, 6.57, 1.99], [-0.6, 9.53, 21.92], [-4.18, 6.57, 21.92], [-3.0, 8.57, 22.76], [-1.78, 11.53, 22.76], [0.64, 4.67, 0.0], [4.14, 1.71, 0.0], [3.0, 5.61, 1.15], [1.78, 2.65, 1.15], [4.18, 3.61, 1.99], [0.6, 0.65, 1.99], [4.18, 3.61, 21.92], [0.6, 0.65, 21.92], [1.78, 2.65, 22.76], [3.0, 5.61, 22.76], [0.64, 10.6, 0.0], [4.14, 7.63, 0.0], [3.0, 11.53, 1.15], [1.78, 8.57, 1.15], [4.18, 9.53, 1.99], [0.6, 6.57, 1.99], [4.18, 9.53, 21.92], [0.6, 6.57, 21.92], [1.78, 8.57, 22.76], [3.0, 11.53, 22.76], [5.42, 10.6, 0.0], [8.92, 7.63, 0.0], [7.78, 11.53, 1.15], [6.56, 8.57, 1.15], [8.95, 9.53, 1.99], [5.38, 6.57, 1.99], [8.95, 9.53, 21.92], [5.38, 6.57, 21.92], [6.56, 8.57, 22.76], [7.78, 11.53, 22.76], [-1.78, 7.5, 3.03], [-3.0, 10.46, 3.03], [-4.19, 8.43, 3.98], [-0.59, 11.39, 3.98], [-1.79, 9.44, 5.02], [-2.99, 6.48, 5.02], [-0.6, 7.4, 5.98], [-4.18, 10.36, 5.97], [-1.79, 11.28, 6.93], [-2.99, 8.32, 6.93], [-4.19, 6.37, 7.97], [-0.6, 9.33, 7.97], [-3.01, 10.26, 8.93], [-1.78, 7.3, 8.93], [-4.18, 8.22, 9.96], [-0.61, 11.19, 9.96], [-1.78, 9.2, 10.8], [-3.0, 6.23, 10.8], [-0.64, 7.17, 11.96], [-4.18, 10.14, 11.96], [-3.0, 6.22, 13.11], [-1.79, 9.2, 13.11], [-4.18, 8.22, 13.95], [-0.61, 11.19, 13.95], [-3.02, 10.27, 14.98], [-1.78, 7.31, 14.98], [-0.6, 9.33, 15.94], [-4.19, 6.37, 15.94], [-2.99, 8.32, 16.98], [-1.79, 11.28, 16.98], [-4.18, 10.36, 17.93], [-0.6, 7.4, 17.93], [-2.99, 6.48, 18.89], [-1.79, 9.44, 18.89], [-0.59, 11.39, 19.93], [-4.19, 8.43, 19.93], [-1.78, 7.5, 20.88], [-3.0, 10.46, 20.88], [3.0, 1.57, 3.03], [1.78, 4.53, 3.03], [0.59, 2.51, 3.98], [4.19, 5.47, 3.98], [2.99, 3.52, 5.02], [1.79, 0.56, 5.02], [4.18, 1.48, 5.98], [0.6, 4.44, 5.98], [2.99, 5.36, 6.93], [1.79, 2.4, 6.93], [0.59, 0.45, 7.97], [4.19, 3.4, 7.96], [1.78, 4.34, 8.94], [3.0, 1.38, 8.93], [0.6, 2.3, 9.96], [4.18, 5.24, 9.89], [2.98, 3.24, 10.8], [1.78, 0.3, 10.8], [4.14, 1.23, 11.96], [0.64, 4.2, 11.96], [1.77, 0.3, 13.11], [2.96, 3.21, 13.11], [0.59, 2.3, 13.96], [4.17, 5.23, 14.04], [1.78, 4.35, 14.97], [3.0, 1.37, 14.99], [4.19, 3.39, 15.95], [0.59, 0.45, 15.94], [1.78, 2.4, 16.98], [2.99, 5.36, 16.98], [0.6, 4.44, 17.93], [4.18, 1.47, 17.94], [1.79, 0.56, 18.89], [2.99, 3.52, 18.89], [4.19, 5.47, 19.93], [0.59, 2.51, 19.93], [3.0, 1.58, 20.88], [1.78, 4.53, 20.88], [3.0, 7.5, 3.03], [1.78, 10.46, 3.03], [0.59, 8.43, 3.98], [4.19, 11.39, 3.98], [2.99, 9.44, 5.02], [1.79, 6.48, 5.02], [4.18, 7.4, 5.97], [0.6, 10.36, 5.98], [2.99, 11.28, 6.93], [1.79, 8.32, 6.93], [0.59, 6.37, 7.98], [4.19, 9.33, 7.97], [1.78, 10.27, 8.93], [3.0, 7.3, 8.93], [0.59, 8.24, 9.96], [4.18, 11.18, 9.96], [2.99, 9.2, 10.8], [1.75, 6.25, 10.8], [4.14, 7.17, 11.95], [0.63, 10.13, 11.96], [1.74, 6.26, 13.11], [3.0, 9.19, 13.11], [0.59, 8.24, 13.95], [4.17, 11.18, 13.95], [1.77, 10.26, 14.98], [3.0, 7.3, 14.98], [4.18, 9.33, 15.94], [0.59, 6.37, 15.93], [1.79, 8.32, 16.98], [2.99, 11.28, 16.98], [0.59, 10.36, 17.93], [4.18, 7.4, 17.94], [1.79, 6.48, 18.89], [2.99, 9.44, 18.89], [4.19, 11.39, 19.93], [0.59, 8.43, 19.93], [3.0, 7.5, 20.88], [1.78, 10.46, 20.88], [7.78, 7.5, 3.03], [6.56, 10.46, 3.03], [5.37, 8.43, 3.98], [8.97, 11.39, 3.98], [7.77, 9.44, 5.02], [6.57, 6.48, 5.02], [8.96, 7.4, 5.98], [5.37, 10.36, 5.98], [7.77, 11.28, 6.93], [6.57, 8.33, 6.93], [5.38, 6.38, 7.97], [8.97, 9.34, 7.97], [6.56, 10.27, 8.93], [7.78, 7.31, 8.92], [5.38, 8.23, 9.96], [8.95, 11.19, 9.96], [7.78, 9.19, 10.8], [6.56, 6.24, 10.8], [8.92, 7.16, 11.96], [5.41, 10.12, 11.96], [6.57, 6.24, 13.1], [7.78, 9.19, 13.11], [5.38, 8.22, 13.95], [8.95, 11.19, 13.95], [6.56, 10.26, 14.98], [7.78, 7.31, 14.99], [8.97, 9.34, 15.94], [5.38, 6.39, 15.95], [6.57, 8.33, 16.98], [7.77, 11.28, 16.98], [5.37, 10.36, 17.93], [8.96, 7.4, 17.94], [6.57, 6.48, 18.89], [7.77, 9.44, 18.89], [8.97, 11.39, 19.93], [5.37, 8.43, 19.93], [7.78, 7.5, 20.88], [6.56, 10.46, 20.88], [3.95, 5.34, 12.18]], "top_of_the_easiest_route_A": [[-4.14, 10.6, 0.0], [-0.64, 7.63, 0.0], [-1.78, 11.53, 1.15], [-3.0, 8.57, 1.15], [-0.6, 9.53, 1.99], [-4.18, 6.57, 1.99], [-0.6, 9.53, 21.92], [-4.18, 6.57, 21.92], [-3.0, 8.57, 22.76], [-1.78, 11.53, 22.76], [0.64, 4.67, 0.0], [4.14, 1.71, 0.0], [3.0, 5.61, 1.15], [1.78, 2.65, 1.15], [4.18, 3.61, 1.99], [0.6, 0.65, 1.99], [4.18, 3.61, 21.92], [0.6, 0.65, 21.92], [1.78, 2.65, 22.76], [3.0, 5.61, 22.76], [0.64, 10.6, 0.0], [4.14, 7.63, 0.0], [3.0, 11.53, 1.15], [1.78, 8.57, 1.15], [4.18, 9.53, 1.99], [0.6, 6.57, 1.99], [4.18, 9.53, 21.92], [0.6, 6.57, 21.92], [1.78, 8.57, 22.76], [3.0, 11.53, 22.76], [5.42, 10.6, 0.0], [8.92, 7.63, 0.0], [7.78, 11.53, 1.15], [6.56, 8.57, 1.15], [8.95, 9.53, 1.99], [5.38, 6.57, 1.99], [8.95, 9.53, 21.92], [5.38, 6.57, 21.92], [6.56, 8.57, 22.76], [7.78, 11.53, 22.76], [-1.78, 7.5, 3.03], [-3.0, 10.46, 3.03], [-4.19, 8.43, 3.98], [-0.59, 11.39, 3.98], [-1.79, 9.44, 5.03], [-2.99, 6.48, 5.02], [-0.6, 7.4, 5.98], [-4.18, 10.36, 5.98], [-1.79, 11.28, 6.94], [-2.99, 8.32, 6.93], [-4.19, 6.37, 7.98], [-0.59, 9.33, 7.98], [-3.0, 10.26, 8.93], [-1.78, 7.3, 8.93], [-4.18, 8.22, 9.94], [-0.56, 11.25, 9.94], [-1.68, 9.26, 10.75], [-3.01, 6.2, 10.79], [-0.68, 7.18, 11.96], [-4.13, 10.11, 11.96], [-3.01, 6.2, 13.12], [-1.68, 9.26, 13.16], [-4.18, 8.22, 13.97], [-0.56, 11.25, 13.97], [-3.0, 10.26, 14.98], [-1.78, 7.3, 14.98], [-0.59, 9.33, 15.93], [-4.19, 6.37, 15.94], [-3.0, 8.32, 16.98], [-1.79, 11.28, 16.98], [-4.18, 10.36, 17.93], [-0.6, 7.4, 17.93], [-2.99, 6.48, 18.89], [-1.79, 9.44, 18.89], [-0.59, 11.39, 19.93], [-4.19, 8.43, 19.93], [-1.78, 7.5, 20.88], [-3.0, 10.46, 20.88], [3.0, 1.57, 3.03], [1.78, 4.53, 3.03], [0.59, 2.51, 3.98], [4.19, 5.47, 3.98], [2.99, 3.52, 5.02], [1.79, 0.56, 5.02], [4.18, 1.47, 5.98], [0.6, 4.44, 5.98], [2.99, 5.36, 6.93], [1.79, 2.4, 6.93], [0.6, 0.45, 7.96], [4.19, 3.41, 7.97], [1.78, 4.34, 8.93], [3.0, 1.38, 8.93], [0.6, 2.31, 9.96], [4.18, 5.26, 9.97], [3.0, 3.26, 10.8], [1.78, 0.31, 10.8], [4.15, 1.24, 11.96], [0.63, 4.2, 11.96], [1.78, 0.31, 13.11], [3.0, 3.26, 13.11], [0.6, 2.31, 13.95], [4.18, 5.26, 13.94], [1.78, 4.34, 14.98], [3.0, 1.38, 14.98], [4.19, 3.41, 15.94], [0.6, 0.45, 15.95], [1.79, 2.4, 16.98], [2.99, 5.36, 16.98], [0.6, 4.44, 17.93], [4.18, 1.47, 17.94], [1.79, 0.56, 18.89], [2.99, 3.52, 18.89], [4.19, 5.47, 19.93], [0.59, 2.51, 19.93], [3.0, 1.57, 20.88], [1.78, 4.53, 20.88], [3.0, 7.5, 3.03], [1.78, 10.46, 3.03], [0.59, 8.43, 3.98], [4.19, 11.39, 3.98], [2.99, 9.44, 5.02], [1.79, 6.48, 5.02], [4.18, 7.4, 5.98], [0.59, 10.36, 5.98], [2.99, 11.28, 6.93], [1.79, 8.32, 6.93], [0.59, 6.37, 7.97], [4.18, 9.33, 7.97], [1.78, 10.26, 8.93], [3.0, 7.3, 8.93], [0.62, 8.2, 9.95], [4.17, 11.18, 9.96], [2.99, 9.19, 10.8], [1.78, 6.22, 10.8], [4.14, 7.16, 11.96], [0.6, 10.12, 11.96], [1.78, 6.22, 13.11], [2.99, 9.19, 13.11], [0.62, 8.2, 13.96], [4.17, 11.18, 13.95], [1.78, 10.26, 14.98], [3.0, 7.3, 14.98], [4.18, 9.33, 15.94], [0.58, 6.37, 15.94], [1.79, 8.32, 16.98], [2.99, 11.28, 16.98], [0.59, 10.36, 17.93], [4.18, 7.4, 17.94], [1.79, 6.48, 18.89], [2.99, 9.44, 18.89], [4.19, 11.39, 19.93], [0.59, 8.43, 19.93], [3.0, 7.5, 20.88], [1.78, 10.46, 20.88], [7.78, 7.5, 3.03], [6.56, 10.46, 3.03], [5.37, 8.43, 3.98], [8.97, 11.39, 3.98], [7.77, 9.44, 5.02], [6.57, 6.48, 5.02], [8.96, 7.4, 5.98], [5.37, 10.36, 5.98], [7.77, 11.28, 6.93], [6.56, 8.32, 6.93], [5.37, 6.37, 7.98], [8.97, 9.33, 7.97], [6.55, 10.26, 8.92], [7.77, 7.32, 8.92], [5.38, 8.22, 9.96], [8.95, 11.19, 9.96], [7.77, 9.19, 10.8], [6.56, 6.23, 10.8], [8.92, 7.18, 11.96], [5.4, 10.12, 11.96], [6.56, 6.23, 13.11], [7.77, 9.2, 13.11], [5.38, 8.22, 13.95], [8.95, 11.19, 13.95], [6.55, 10.26, 14.99], [7.77, 7.32, 14.98], [8.97, 9.33, 15.94], [5.37, 6.37, 15.94], [6.56, 8.32, 16.98], [7.77, 11.28, 16.98], [5.37, 10.36, 17.93], [8.96, 7.4, 17.94], [6.56, 6.48, 18.89], [7.77, 9.44, 18.89], [8.97, 11.39, 19.93], [5.37, 8.43, 19.93], [7.78, 7.5, 20.88], [6.56, 10.46, 20.88], [-2.56, 8.31, 11.96]]}, "run_times": ["search for forms and paths on the learned potential PET-MAD (193 atoms): 8,285 s on 16 vCPUs (AMD EPYC).", "r²SCAN relaxations of forms, paths and saddles in the DFT code, 42 runs (97 to 193 atoms): 69 to 4,572 s each on 8 vCPUs (AMD EPYC, Intel Xeon).", "search for forms and paths on the learned potential PET-MAD, 15 runs (97 to 193 atoms): 3 to 1,763 s each on 8 vCPUs (AMD EPYC, Intel Xeon).", "r²SCAN single point, with a search for lower electronic states, in the DFT code, 14 runs (192 to 193 atoms): 40 to 55 s each on one H100.", "PBEsol stresses of the perfect crystal, for its lattice, in the DFT code (6 atoms): 76 s on 16 vCPUs (AMD EPYC).", "PBEsol single point, with a search for lower electronic states, in the DFT code, 5 runs (192 to 193 atoms): 25 to 37 s each on one H100.", "RPBE stresses of the perfect crystal, for its lattice, in the DFT code (6 atoms): 59 s on 16 vCPUs (AMD EPYC).", "RPBE single point, with a search for lower electronic states, in the DFT code, 5 runs (192 to 193 atoms): 25 to 30 s each on one H100.", "r²SCAN single point, with a search for lower electronic states, in the DFT code, 4 runs (96 to 97 atoms): 359 to 779 s each on 8 vCPUs (AMD EPYC, Intel Xeon).", "PBEsol single point, with a search for lower electronic states, in the DFT code, 3 runs (96 to 97 atoms): 237 to 788 s each on 8 vCPUs (AMD EPYC, AMD EPYC 9755, Intel Xeon).", "RPBE single point, with a search for lower electronic states, in the DFT code, 3 runs (96 to 97 atoms): 202 to 385 s each on 8 vCPUs (AMD EPYC, Intel Xeon)."]}